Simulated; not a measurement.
{"material": "Pnma Sr₂Ge(100) on P2₁2₁2₁ ZnO₂H₂(101)", "family": "junctions of semiconductors and insulators", "design": {"substrate": "ZnO2H2", "film": "Sr2Ge", "fit": 1}, "method": "One abrupt interface between two stoichiometric slabs in vacuum, at 0 K, with the film strained to the substrate. Indices are on the axes of each space group's standard setting. Each crystal was relaxed beforehand in r²SCAN+rVV10 in VASP. The learned potential PET-MAD ranked its faces and endings, and with D3 chose the arrangement, and but for magnetic metals and some other magnets set the film's thinning and inner displacements and each slab's far face, which DFT holds as they are. r²SCAN+rVV10 in our DFT code (PAW, 480 eV, dipole correction) relaxed up to 6 Å on each side of the interface, and the same atoms of each slab alone, for up to three pairs of endings. The values are those of the pair with the highest work of separation less the cost of its two cuts, which is the potential's less what the bare slabs gain in DFT. Band edges are those of the unstrained bulk crystals in HSE06, plus any spin–orbit shift from r²SCAN in VASP, lined up by the atoms' potentials in each slab's middle, and followed to the interface along any field there.", "check_against_measurements": {"summary": "The valence offsets were compared with published measurements on 103 pairs, whatever face was measured, and the conduction offsets on 40, many of them derived from measured gaps. They were 0.91 and 0.93 eV off (root mean square). Half of the valence offsets were within 0.38 eV, but 19 missed by over 1 eV, and the worst by 3.9 eV. Sorted afterwards, those with a face that is said to be made neutral by a partly filled plane, or with a warning of a field, did no better than predicting no change, and those with a gap of over 6 eV were about 1.2 eV off. The work and the dipole are unchecked. About a fifth of the library was added after this comparison: most of its magnets, ordered alloys and semimetals, every crystal of over 24 atoms, and those with Pr, Nd or a noble gas.", "properties": {"valence offset": {"bar": "missed, with a mean error in a change of 0.92 eV, against a bar of 0.35 and 1.76 for predicting no change", "least_change_taken_as_resolved": "0.95 eV"}, "conduction offset": {"bar": "missed, with a mean error in a change of 0.70 eV, against a bar of 0.35 and 1.42 for predicting no change", "least_change_taken_as_resolved": "0.95 eV"}}}, "warnings": ["Nothing tests how far the two crystals would react in time, or whether this interface could be grown. Other faces, endings or oxygen contents can give very different values."], "caution": "Some of these results are doubtful; see the notes after them.", "substrate": {"formula": "ZnO2H2", "space_group": "P2_12_12_1", "lattice_lengths_A": [4.765, 5.058, 8.44], "face": "(101)", "cells_in_the_ending": 1, "outer_planes_before_relaxing": "OH, H at 0.7 Å, H at 1.1 Å, ZnO₃H at 1.8 Å (the cut goes through a plane of OH₂, and leaves it partly filled, with OH)", "on_the_relaxed_bare_face": "each element's outermost atom lies at a depth of 0.0 Å for H, 0.8 Å for O and 2.0 Å for Zn", "hse06_gap_eV": 4.92, "r2scan_rvv10_gap_without_spin_orbit_coupling_eV": 3.35, "spin_orbit_coupling_included": true, "bare_ionisation_energy_eV": 7.79, "bare_electron_affinity_eV": 2.87}, "film": {"formula": "Sr2Ge", "space_group": "Pnma", "lattice_lengths_A": [8.11, 5.14, 9.569], "face": "(100)", "cells_in_the_ending": 1, "outer_planes_before_relaxing": "Sr, Sr at 1.1 Å, Ge₂ at 1.9 Å, Sr at 2.7 Å", "on_the_relaxed_bare_face": "each element's outermost atom lies at a depth of 0.0 Å for Sr and 1.3 Å for Ge", "note": "The lattice lengths are the unstrained crystal's, and the bare levels the strained film's.", "hse06_gap_eV": 0.78, "r2scan_rvv10_gap_without_spin_orbit_coupling_eV": 0.64, "spin_orbit_coupling_included": true, "bare_ionisation_energy_eV": 2.39, "bare_electron_affinity_eV": 1.61}, "fit": "1 cell of Sr₂Ge(100) on 1 of ZnO₂H₂(101), with [010] along [010], in 49.0 Å² and 136 atoms; the film is strained by +1.3% and −1.6% in the plane and +0.0% along its normal", "values": {"valence_offset_eV": 4.46, "conduction_offset_eV": 0.32, "work_of_separation_J_per_m2": 1.31, "shortest_distance_across_A": 2.21, "interface_dipole_eV": -0.94, "alignment": "staggered (type II), with the lower conduction edge in ZnO₂H₂ and the higher valence edge in Sr₂Ge"}, "standard_errors": {"valence_offset_eV": 0.2, "conduction_offset_eV": 0.2, "interface_dipole_eV": 0.2}, "definitions": {"valence_offset_eV": "The film's valence edge less the substrate's.", "conduction_offset_eV": "The film's conduction edge less the substrate's.", "work_of_separation_J_per_m2": "The energy to part the interface into two relaxed slabs, with the film still strained.", "shortest_distance_across_A": "The shortest distance between an atom of the substrate and one of the film.", "interface_dipole_eV": "How far joining raises the film's levels against the substrate's, from where a common vacuum level puts them.", "standard_errors": "Rough allowances for tied endings, a field in a slab, charge in r²SCAN's bands or a semimetal's gap on the k-mesh. They aren't statistical, and leave out the method's own error."}, "search": ["the learned potential PET-MAD, with D3's dispersion, relaxed 32 placings, and has a work of separation of 1.41 J/m² for this one", "ZnO₂H₂ ends, before relaxing and in one cell of its face, in OH, H at 0.7 Å, H at 1.1 Å, ZnO₃H at 1.8 Å (the cut goes through a plane of OH₂, and leaves it partly filled, with OH)", "Sr₂Ge ends, before relaxing and in one cell of its face, in Sr, Sr at 1.1 Å, Ge₂ at 1.9 Å, Sr at 2.7 Å"], "other_endings": [], "bonding": "shortest distance across 2.21 Å (Ge–H, the film's atom first); contacts within 1.17 times their covalent radii and 0.7 Å of both atoms' shortest: Ge–Zn 2.0 per nm² at 2.46 Å, Sr–O 12.2 per nm² at 2.48–3.05 Å, Sr–Zn 4.1 per nm² at 3.11–3.27 Å", "structure": {"cell_A": [[5.058, 0.0, 0.0], [0.0, 9.693, 0.0], [0.0, 0.0, 60.48]], "symbols": "H O H H O O Zn H O Zn Zn O H Zn O O H H O H H O H H O O Zn H O Zn Zn O H Zn O O H H O H H O H H O O Zn H O Zn Zn O H Zn O O H H O H H O H H O O Zn H O Zn Zn O H Zn O O H H O H H O H H O O Zn H O Zn Zn O H Zn O O H H O H Sr Sr Ge Ge Sr Sr Sr Sr Ge Ge Sr Sr Sr Sr Ge Ge Sr Sr Sr Sr Ge Ge Sr Sr Sr Sr Ge Ge Sr Sr Sr Sr Ge Ge Sr Sr", "substrate_atoms": 100, "positions_from_the_learned_potential_A": [[1.98, 3.23, 7.53], [2.2, 3.79, 8.28], [0.93, 6.08, 8.61], [3.52, 3.27, 9.01], [0.62, 5.95, 9.51], [4.23, 2.95, 9.64], [0.81, 3.9, 9.57], [4.16, 6.85, 9.69], [3.48, 7.53, 9.89], [4.25, 9.03, 10.7], [1.81, 6.94, 10.67], [1.0, 8.72, 11.13], [1.65, 9.45, 11.16], [3.35, 2.59, 11.28], [1.66, 3.54, 11.37], [3.11, 0.61, 11.49], [0.97, 3.17, 11.96], [1.82, 5.03, 12.07], [1.92, 5.98, 12.36], [3.19, 0.45, 12.47], [0.79, 8.55, 12.86], [4.49, 2.95, 12.86], [4.37, 3.88, 13.13], [3.42, 5.79, 13.24], [0.61, 8.35, 13.81], [4.11, 5.45, 13.86], [0.75, 6.39, 13.88], [4.18, 9.2, 14.07], [3.47, 0.2, 14.09], [4.33, 1.92, 14.5], [1.8, 9.42, 14.95], [0.94, 1.46, 15.36], [1.65, 2.15, 15.37], [3.26, 4.92, 15.55], [1.59, 5.89, 15.59], [3.11, 2.97, 15.63], [0.88, 5.55, 16.19], [1.83, 7.41, 16.27], [1.95, 8.35, 16.57], [3.23, 2.74, 16.59], [0.7, 1.26, 17.01], [4.48, 5.34, 17.02], [4.36, 6.28, 17.32], [3.4, 8.14, 17.41], [0.58, 1.03, 17.97], [4.12, 7.8, 18.01], [0.73, 8.77, 18.05], [4.18, 1.85, 18.22], [3.47, 2.54, 18.24], [4.33, 4.26, 18.65], [1.8, 2.07, 19.1], [0.94, 3.8, 19.51], [1.65, 4.49, 19.52], [3.26, 7.26, 19.7], [1.59, 8.24, 19.74], [3.11, 5.31, 19.78], [0.88, 7.89, 20.34], [1.83, 0.06, 20.42], [1.95, 1.0, 20.72], [3.23, 5.08, 20.74], [0.7, 3.6, 21.16], [4.48, 7.68, 21.17], [4.36, 8.62, 21.47], [3.4, 0.79, 21.56], [0.58, 3.37, 22.12], [4.12, 0.45, 22.16], [0.73, 1.42, 22.2], [4.18, 4.19, 22.37], [3.47, 4.88, 22.39], [4.33, 6.61, 22.8], [1.8, 4.42, 23.25], [0.8, 6.03, 23.88], [1.48, 6.73, 23.84], [3.2, 9.56, 23.75], [1.59, 0.92, 23.91], [3.04, 7.63, 23.93], [0.91, 0.49, 24.45], [2.02, 2.48, 24.63], [2.28, 3.4, 24.87], [3.04, 7.33, 24.85], [0.42, 6.08, 26.14], [4.43, 0.17, 25.27], [4.5, 1.13, 25.52], [3.92, 3.11, 25.55], [0.34, 5.61, 26.99], [4.64, 2.69, 26.08], [1.15, 3.87, 26.36], [3.58, 6.42, 26.83], [2.92, 7.13, 26.92], [3.89, 8.78, 26.71], [1.44, 6.87, 28.33], [0.48, 8.62, 27.81], [1.12, 9.16, 27.34], [3.81, 2.17, 27.76], [2.37, 3.52, 27.92], [3.04, 0.4, 28.02], [1.66, 3.15, 28.5], [2.22, 0.53, 28.52], [0.17, 2.77, 29.01], [4.95, 2.17, 29.78], [1.32, 0.94, 52.95], [1.31, 6.67, 52.47], [3.84, 8.78, 51.71], [1.33, 3.86, 51.25], [3.85, 2.25, 50.59], [3.85, 5.96, 49.62], [1.32, 9.36, 49.25], [1.32, 3.55, 48.08], [3.85, 1.79, 47.38], [1.32, 6.64, 47.33], [3.85, 8.39, 46.56], [3.85, 4.51, 45.48], [1.32, 1.1, 45.17], [1.32, 6.91, 44.09], [3.85, 8.67, 43.32], [1.32, 3.82, 43.28], [3.85, 2.07, 42.51], [3.85, 5.95, 41.42], [1.32, 9.36, 41.12], [1.32, 3.54, 40.03], [3.85, 1.79, 39.26], [1.32, 6.64, 39.22], [3.85, 8.39, 38.45], [3.85, 4.51, 37.37], [1.32, 1.1, 37.06], [1.32, 6.91, 35.98], [3.85, 8.67, 35.21], [1.32, 3.82, 35.16], [3.85, 2.08, 34.52], [3.85, 5.87, 33.2], [1.41, 9.33, 32.95], [1.27, 3.3, 31.7], [3.74, 1.6, 31.59], [1.54, 6.55, 30.8], [4.13, 8.74, 29.95], [4.02, 4.93, 29.17]], "relaxed_positions_A": [[1.98, 3.23, 7.53], [2.2, 3.79, 8.28], [0.93, 6.08, 8.61], [3.52, 3.27, 9.01], [0.62, 5.95, 9.51], [4.23, 2.95, 9.64], [0.81, 3.9, 9.57], [4.16, 6.85, 9.69], [3.48, 7.53, 9.89], [4.25, 9.03, 10.7], [1.81, 6.94, 10.67], [1.0, 8.72, 11.13], [1.65, 9.45, 11.16], [3.35, 2.59, 11.28], [1.66, 3.54, 11.37], [3.11, 0.61, 11.49], [0.97, 3.17, 11.96], [1.82, 5.03, 12.07], [1.92, 5.98, 12.36], [3.19, 0.45, 12.47], [0.79, 8.55, 12.86], [4.49, 2.95, 12.86], [4.37, 3.88, 13.13], [3.42, 5.79, 13.24], [0.61, 8.35, 13.81], [4.11, 5.45, 13.86], [0.75, 6.39, 13.88], [4.18, 9.2, 14.07], [3.47, 0.2, 14.09], [4.33, 1.92, 14.5], [1.8, 9.42, 14.95], [0.94, 1.46, 15.36], [1.65, 2.15, 15.37], [3.26, 4.92, 15.55], [1.59, 5.89, 15.59], [3.11, 2.97, 15.63], [0.88, 5.55, 16.19], [1.83, 7.41, 16.27], [1.95, 8.35, 16.57], [3.23, 2.74, 16.59], [0.7, 1.26, 17.01], [4.48, 5.34, 17.02], [4.36, 6.28, 17.32], [3.4, 8.14, 17.41], [0.58, 1.03, 17.97], [4.12, 7.8, 18.01], [0.73, 8.77, 18.05], [4.18, 1.85, 18.22], [3.47, 2.54, 18.24], [4.33, 4.26, 18.65], [1.8, 2.07, 19.1], [0.94, 3.8, 19.51], [1.65, 4.49, 19.52], [3.26, 7.26, 19.7], [1.59, 8.24, 19.74], [3.11, 5.31, 19.78], [0.88, 7.89, 20.34], [1.83, 0.06, 20.42], [1.95, 1.0, 20.72], [3.23, 5.08, 20.74], [0.7, 3.6, 21.16], [4.48, 7.68, 21.17], [4.36, 8.62, 21.47], [3.4, 0.79, 21.56], [0.58, 3.37, 22.12], [4.12, 0.45, 22.16], [0.73, 1.42, 22.2], [4.18, 4.19, 22.37], [3.47, 4.88, 22.39], [4.33, 6.61, 22.8], [1.8, 4.42, 23.25], [0.83, 6.05, 23.8], [1.51, 6.75, 23.79], [3.22, 9.57, 23.78], [1.59, 0.89, 23.88], [3.04, 7.62, 23.91], [0.9, 0.48, 24.45], [2.0, 2.48, 24.63], [2.24, 3.41, 24.86], [3.02, 7.33, 24.84], [0.43, 6.08, 26.18], [4.44, 0.16, 25.27], [4.51, 1.11, 25.55], [3.92, 3.09, 25.58], [0.32, 5.58, 27.0], [4.64, 2.66, 26.1], [1.14, 3.85, 26.42], [3.57, 6.4, 26.79], [2.89, 7.1, 26.83], [3.86, 8.76, 26.74], [1.48, 6.87, 28.37], [0.46, 8.58, 27.79], [1.09, 9.11, 27.29], [3.82, 2.16, 27.84], [2.41, 3.54, 27.92], [3.04, 0.38, 28.01], [1.69, 3.18, 28.52], [2.18, 0.49, 28.44], [0.22, 2.79, 28.99], [4.99, 2.25, 29.8], [1.4, 0.98, 52.97], [1.4, 6.71, 52.5], [3.93, 8.82, 51.74], [1.41, 3.9, 51.27], [3.94, 2.29, 50.61], [3.94, 6.0, 49.64], [1.41, 9.4, 49.27], [1.41, 3.59, 48.11], [3.93, 1.83, 47.4], [1.4, 6.68, 47.35], [3.93, 8.43, 46.59], [3.94, 4.55, 45.5], [1.4, 1.14, 45.2], [1.4, 6.96, 44.11], [3.93, 8.71, 43.34], [1.4, 3.86, 43.3], [3.93, 2.11, 42.53], [3.93, 5.99, 41.45], [1.4, 9.4, 41.14], [1.41, 3.58, 40.06], [3.93, 1.83, 39.29], [1.4, 6.68, 39.24], [3.93, 8.43, 38.47], [3.94, 4.55, 37.39], [1.4, 1.14, 37.08], [1.4, 6.96, 36.0], [3.93, 8.71, 35.23], [1.4, 3.86, 35.19], [3.94, 2.1, 34.56], [3.93, 5.92, 33.26], [1.47, 9.4, 32.95], [1.38, 3.35, 31.76], [3.86, 1.64, 31.6], [1.57, 6.58, 30.81], [4.16, 8.79, 29.99], [4.05, 4.93, 29.24]], "largest_force_eV_per_A": 0.035}, "notes_on_the_results": {"warnings": ["ZnO₂H₂'s bare levels, and so the dipole, are those of its partly filled plane, and may be far from a real surface's. So may the line-up, where the crystals hardly bond.", "In r²SCAN's narrower gaps the two crystals' bands overlap, so charge that passes between them may make the offsets too small.", "The joined cell has rearranged, moving an atom of H in ZnO₂H₂ by 1.5 Å, and another search could end elsewhere."]}, "run_times": ["structure search with the learned potential PET-MAD and D3 (136 atoms): 505 s on 16 vCPUs (AMD EPYC).", "r²SCAN+rVV10 potentials and edges of a bulk crystal in our DFT code, 2 runs (12 to 20 atoms): 7 s each on 16 vCPUs (AMD EPYC).", "HSE06 band edges of a bulk crystal in our DFT code, 2 runs (12 to 20 atoms): 15 to 19 s each on 16 vCPUs (AMD EPYC, Intel Xeon).", "r²SCAN+rVV10 relaxation of a slab in our DFT code, 3 runs (36 to 136 atoms): 75 to 321 s each on 16 vCPUs (AMD EPYC, Intel Xeon).", "r²SCAN+rVV10 single point of a slab in our DFT code, 3 runs (36 to 136 atoms): 22 to 71 s each on 16 vCPUs (AMD EPYC)."]}